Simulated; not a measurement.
{"formula": "Bi3NbO7", "space_group": "P-1", "property": "orbital make-up of the electronic states", "method": {"name": "r²SCAN, with Löwdin's projections of the states", "program": "our DFT code", "known_error": "In our tests on 61 crystals, our DFT code and VASP agreed within 0.05 eV on a centre and 1 point on a share nine times in ten, but another choice of orbitals often changes a share by 10 to 60% of itself, and typically moves a centre by 0.1 eV, or by 0.3 for an early metal's d and 0.7 for a metal's p."}, "notes": ["Our DFT code projects the states on free atoms' orbitals, made orthogonal by Löwdin's method, and our own script averages over energy, so counts and shares are approximate.", "A shell's centre is the mean energy of the middle 80% of its filled states, over all its element's atoms, and its marks are the means around their 10% and 90% points. Its count includes its share of the bonds, so a formally empty shell has one too.", "What a shell has below the lowest energy that is counted, as in the 2s bands of N, O and F, is left out, so its count can be short.", "Energies are from the valence-band top, and states are counted down to −12 eV, or −17 for Bi 6s. A shell may have gaps between its marks, so its centre is a mean and needn't be a level. Weight in a distant band can pull a mark far out, and the centre too.", "The shares of the highest filled and the lowest empty state are means over any states that are degenerate with them. Those within 0.3 eV can differ, since a flatter band nearby can outweigh that state.", "The rest of the states lies in shells that aren't named, such as most elements' outer s, or in no orbital, as between the atoms. Most metals' empty p shells aren't projected on, so their neighbours' counts and shares take in part of that weight.", "These states are calculated without spin–orbit coupling, which would split Bi 6p.", "The remaining notes are on the crystal's structure and ground state.", "With spin–orbit coupling a gap in r²SCAN is usually too narrow, so it needn't be nearer the real one than the gap without."], "values": {"filled_shells": {"Bi 6s": {"electrons_per_atom": 1.7, "centre_eV": -8.22, "lower_mark_eV": -10.2, "upper_mark_eV": -1.0}, "Bi 6p": {"electrons_per_atom": 1.3, "centre_eV": -3.79, "lower_mark_eV": -5.2, "upper_mark_eV": -1.4}, "Nb 4d": {"electrons_per_atom": 2.5, "centre_eV": -3.98, "lower_mark_eV": -5.6, "upper_mark_eV": -1.8}, "O 2p": {"electrons_per_atom": 5.0, "centre_eV": -2.68, "lower_mark_eV": -5.4, "upper_mark_eV": -0.9}}, "shares_within_0.3_eV_of_the_valence_band_top_percent": {"O 2p": 72, "Bi 6s": 17, "Bi 6p": 6, "Nb 4d": 2, "the rest": 2}, "shares_within_0.3_eV_of_the_conduction_band_bottom_percent": {"Nb 4d": 53, "Bi 6p": 31, "O 2p": 9, "Bi 6s": 1, "the rest": 6}, "shares_of_the_highest_filled_state_percent": {"O 2p": 77, "Bi 6s": 16, "Bi 6p": 5, "the rest": 3}, "shares_of_the_lowest_empty_state_percent": {"Bi 6p": 45, "Nb 4d": 40, "O 2p": 6, "Bi 6s": 1, "the rest": 8}}, "structure": {"cell": {"a": 6.657, "b": 6.966, "c": 7.64, "alpha": 73.15, "beta": 88.9, "gamma": 75.6}, "sites": [["Bi", "2i", 0.2599, 0.4884, 0.3805], ["Bi", "2i", 0.2657, 0.5389, 0.8719], ["Bi", "2i", 0.4841, 0.0148, 0.7569], ["Nb", "1a", 0, 0, 0], ["Nb", "1b", 0, 0, 0.5], ["O", "2i", 0.0924, 0.9295, 0.7684], ["O", "2i", 0.1036, 0.6978, 0.1264], ["O", "2i", 0.0972, 0.697, 0.5278], ["O", "2i", 0.2752, 0.0392, 0.4337], ["O", "2i", 0.2753, 0.0501, 0.0331], ["O", "2i", 0.4736, 0.3819, 0.689], ["O", "2i", 0.4725, 0.3343, 0.1292]], "relaxed_in": "r²SCAN", "starting_structure": "a guess, made by putting other elements into another crystal's structure, and relaxing or resizing it with learned potentials"}, "ground_state": {"method": "r²SCAN", "program": "our DFT code", "energy_above_hull_meV_per_atom": 0, "magnetic_order": "none"}, "notes_on_the_results": {"notes": ["The remaining notes are on the crystal's structure and ground state.", "Without spin–orbit coupling, a wide gap in r²SCAN of an oxide of Bi is typically within about 10% of the measured edge of absorption."]}, "run_times": {"this_property": ["Our DFT code, r²SCAN single point with density of states (22 atoms, 4×4×4 k-mesh, 648-point k-mesh for the density of states): 66 s on 16 vCPUs (AMD EPYC)."]}}